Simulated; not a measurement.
{"series": "Local modes of an interstitial H paired with another defect, in orthorhombic Si₂N₂O", "what_changes": "the partner, with the pair's charge", "about": "These values are gathered from the members' own records, and the series may have further members that aren't given here. A pair of members is compared in the methods that have both. The methods disagree on it if two put it in opposite orders, each by more than any stated margin, and it's otherwise too close to tell if one is within that margin. Signs are counted likewise. A percentage is null where the mean size is within the margin. Agreement between methods doesn't show that they're right.", "quantities": [{"quantity": "the harmonic wavenumber of the highest local vibrational mode of the defect's light atoms and their neighbours, in cm⁻¹", "methods_and_checks": ["Plane-wave PAW DFT in VASP, by finite displacements, in cells of 64 to 224 sites. Each method relaxes the defect itself, on one fixed lattice. A mode counts as local only outside the host's phonon bands, so a defect with none may still vibrate faster than one whose mode lies in a gap between them. Another method's value is for the mode that is highest in r²SCAN, though it may not be that method's own highest. It's r²SCAN's value times their ratio, which may be from a smaller cell or fewer k-points. A small v is a vacancy. For modes of H, r²SCAN passed a check against 43 measured lines, mostly stretches, in Si, Ge, III–V and II–VI compounds and oxides. Taking the anharmonic fundamental where one is given, it was 3.3% off on average and 12% at worst, and its changes between defects in one host were 15% off, with the right sign in all 61 that were over 3%. Ten of those stretches have only a harmonic value, which was 5% too high on average. With the same anharmonic shifts, HSE06 was about 4% off (mostly too high), PBEsol 6% (mostly too low) and RPBE 3%."], "members": [{"member": "v_N–H_i(-2)", "note": "In r²SCAN it lies 48% above the host's phonon bands. The light atom with the largest share is H (98%), which is nearest to Si at 1.57 Å.", "r²SCAN": 1794.0, "HSE06": 1790.0, "PBEsol": 1721.0, "RPBE": 1801.0}, {"member": "v_O–H_i(+1)", "note": "In r²SCAN it lies 28% above the host's phonon bands. The light atom with the largest share is H (92%), which is nearest to Si at 1.70 Å and Si at 1.71 Å. The H is substitutional.", "r²SCAN": 1542.0, "HSE06": 1537.0, "PBEsol": 1590.0, "RPBE": 1591.0}, {"member": "v_O–H_i(-1)", "note": "In r²SCAN it lies 54% above the host's phonon bands. The light atom with the largest share is H (97%), which is nearest to Si at 1.55 Å.", "r²SCAN": 1863.0, "HSE06": 1875.0, "PBEsol": 1778.0, "RPBE": 1875.0}, {"member": "v_O–H_i(-2)", "note": "In r²SCAN it lies 51% above the host's phonon bands. The light atom with the largest share is H (98%), which is nearest to Si at 1.56 Å.", "r²SCAN": 1823.0, "HSE06": 1831.0, "PBEsol": 1723.0, "RPBE": 1824.0}, {"member": "v_Si–H_i(-3)", "note": "In r²SCAN it lies 160% above the host's phonon bands. The light atom with the largest share is H (94%), which is nearest to O at 1.00 Å.", "r²SCAN": 3142.0, "HSE06": 3222.0, "PBEsol": 2465.0, "RPBE": 2889.0}, {"member": "H_i–H_i(0)", "note": "In r²SCAN it lies 271% above the host's phonon bands. The light atom with the largest share is H (50%), which is nearest to H at 0.73 Å.", "r²SCAN": 4486.0, "HSE06": 4494.0, "PBEsol": 4250.0, "RPBE": 4486.0}, {"member": "B_Si–H_i(0)", "note": "In r²SCAN it lies 214% above the host's phonon bands. The light atom with the largest share is H (94%), which is nearest to O at 0.96 Å.", "r²SCAN": 3796.0, "HSE06": 3867.0, "PBEsol": 3667.0, "RPBE": 3724.0}, {"member": "C_N–H_i(0)", "note": "In r²SCAN it lies 146% above the host's phonon bands. The light atom with the largest share is H (93%), which is nearest to C at 1.10 Å.", "r²SCAN": 2976.0, "HSE06": 3011.0, "PBEsol": 2902.0, "RPBE": 2967.0}, {"member": "N_O–H_i(0)", "note": "In r²SCAN it lies 191% above the host's phonon bands. The light atom with the largest share is H (94%), which is nearest to N at 1.01 Å.", "r²SCAN": 3513.0, "HSE06": 3566.0, "PBEsol": 3419.0, "RPBE": 3485.0}, {"member": "O_N–H_i(0)", "note": "In r²SCAN it lies 95% above the host's phonon bands. The light atom with the largest share is H (97%), which is nearest to Si at 1.46 Å.", "r²SCAN": 2362.0, "HSE06": 2372.0, "PBEsol": 2274.0, "RPBE": 2360.0}, {"member": "F_O–H_i(-2)", "note": "In r²SCAN it lies 48% above the host's phonon bands. The light atom with the largest share is H (97%), which is nearest to Si at 1.56 Å. Its form may be metastable in r²SCAN.", "r²SCAN": 1792.0, "HSE06": 1802.0, "PBEsol": 1691.0, "RPBE": 1783.0}, {"member": "Al_Si–H_i(0)", "note": "In r²SCAN it lies 173% above the host's phonon bands. The light atom with the largest share is H (94%), which is nearest to N at 1.03 Å.", "r²SCAN": 3302.0, "HSE06": 3356.0, "PBEsol": 3194.0, "RPBE": 3265.0}, {"member": "P_Si–H_i(-2)", "note": "In r²SCAN it lies 112% above the host's phonon bands. The light atom with the largest share is H (91%), which is nearest to N at 1.07 Å. It's sensitive to the cell's size.", "r²SCAN": 2557.0, "PBEsol": 1881.0, "RPBE": 2424.0}, {"member": "P_Si–H_i(0)", "note": "In r²SCAN it lies 93% above the host's phonon bands. The light atom with the largest share is H (97%), which is nearest to P at 1.42 Å.", "r²SCAN": 2335.0, "HSE06": 2358.0, "PBEsol": 2252.0, "RPBE": 2319.0}], "agreement": {"margin": 10.0, "all methods": {"on_each_member's_sign": {"agree": 14, "disagree": 0}, "on_each_pair's_order": {"agree": 86, "disagree": 4, "too_close_to_tell": 1}}, "PBEsol against r²SCAN": {"on_each_member's_sign": {"agree": 14, "disagree": 0}, "on_each_pair's_order": {"agree": 86, "disagree": 3, "too_close_to_tell": 2}, "mean_difference": -177.0, "mean_absolute_difference_as_percent_of_the_mean_size": 6.9, "mean_absolute_difference_in_changes_between_members_as_percent_of_their_mean_size": 19.0}, "RPBE against r²SCAN": {"on_each_member's_sign": {"agree": 14, "disagree": 0}, "on_each_pair's_order": {"agree": 89, "disagree": 1, "too_close_to_tell": 1}, "mean_difference": -35.0, "mean_absolute_difference_as_percent_of_the_mean_size": 1.7, "mean_absolute_difference_in_changes_between_members_as_percent_of_their_mean_size": 7.1}, "HSE06 against r²SCAN": {"on_each_member's_sign": {"agree": 13, "disagree": 0}, "on_each_pair's_order": {"agree": 77, "disagree": 0, "too_close_to_tell": 1}, "mean_difference": 27.3, "mean_absolute_difference_as_percent_of_the_mean_size": 1.1, "mean_absolute_difference_in_changes_between_members_as_percent_of_their_mean_size": 3.0}}}]}